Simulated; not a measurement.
{"material": "Fm-3m LiBr(110) on R-3 ZnPtF₆(01-12)", "family": "junctions of semiconductors and insulators", "design": {"substrate": "ZnPtF6", "film": "LiBr", "fit": 1}, "method": "One abrupt interface between two stoichiometric slabs in vacuum, at 0 K, with the film strained to the substrate. Indices are on the axes of each space group's standard setting. Each crystal was relaxed beforehand in r²SCAN+rVV10 in VASP. The learned potential PET-MAD ranked its faces and endings, and with D3 chose the arrangement, and but for magnetic metals and some other magnets set the film's thinning and inner displacements and each slab's far face, which DFT holds as they are. r²SCAN+rVV10 in our DFT code (PAW, 480 eV, dipole correction) relaxed up to 6 Å on each side of the interface, and the same atoms of each slab alone, for up to three pairs of endings. The values are those of the pair with the highest work of separation less the cost of its two cuts, which is the potential's less what the bare slabs gain in DFT. Band edges are those of the unstrained bulk crystals in HSE06, plus any spin–orbit shift from r²SCAN in VASP, lined up by the atoms' potentials in each slab's middle, and followed to the interface along any field there.", "check_against_measurements": {"summary": "The valence offsets were compared with published measurements on 103 pairs, whatever face was measured, and the conduction offsets on 40, many of them derived from measured gaps. They were 0.91 and 0.93 eV off (root mean square). Half of the valence offsets were within 0.38 eV, but 19 missed by over 1 eV, and the worst by 3.9 eV. Sorted afterwards, those with a face that is said to be made neutral by a partly filled plane, or with a warning of a field, did no better than predicting no change, and those with a gap of over 6 eV were about 1.2 eV off. The work and the dipole are unchecked. About a fifth of the library was added after this comparison: most of its magnets, ordered alloys and semimetals, every crystal of over 24 atoms, and those with Pr, Nd or a noble gas.", "properties": {"valence offset": {"bar": "missed, with a mean error in a change of 0.92 eV, against a bar of 0.35 and 1.76 for predicting no change", "least_change_taken_as_resolved": "0.95 eV"}, "conduction offset": {"bar": "missed, with a mean error in a change of 0.70 eV, against a bar of 0.35 and 1.42 for predicting no change", "least_change_taken_as_resolved": "0.95 eV"}}}, "known_limit": "Our DFT code often warns that a k-mesh, which is shifted off Γ, lacks the crystal's symmetry. For 107 bulk crystals with that warning, the HSE06 gaps were within 0.1 eV of VASP's. Its effect on the slabs is untested.", "warnings": ["Nothing tests how far the two crystals would react in time, or whether this interface could be grown. Other faces, endings or oxygen contents can give very different values."], "caution": "Some of these results are doubtful; see the notes after them.", "substrate": {"formula": "ZnPtF6", "space_group": "R-3", "lattice_lengths_A": [4.885, 4.885, 13.763], "face": "(01-12)", "cells_in_the_ending": 1, "outer_planes_before_relaxing": "F, F₂ at 1.2 Å, ZnPt at 1.8 Å, F₂ at 2.4 Å (the cut goes through a plane of F₂, and leaves it partly filled, with F)", "on_the_relaxed_bare_face": "each element's outermost atom lies at a depth of 0.0 Å for F, 1.7 Å for Pt and 1.9 Å for Zn", "hse06_gap_eV": 4.27, "r2scan_rvv10_gap_without_spin_orbit_coupling_eV": 2.73, "spin_orbit_coupling_included": true, "bare_ionisation_energy_eV": 10.17, "bare_electron_affinity_eV": 5.9}, "film": {"formula": "LiBr", "space_group": "Fm-3m", "lattice_lengths_A": [5.442, 5.442, 5.442], "face": "(110)", "cells_in_the_ending": 1, "outer_planes_before_relaxing": "LiBr, LiBr at 1.9 Å", "on_the_relaxed_bare_face": "each element's outermost atom lies at a depth of 0.0 Å for Br and 0.4 Å for Li", "note": "The lattice lengths are the unstrained crystal's, and the bare levels the strained film's.", "hse06_gap_eV": 6.13, "r2scan_rvv10_gap_without_spin_orbit_coupling_eV": 5.91, "spin_orbit_coupling_included": true, "bare_ionisation_energy_eV": 7.21, "bare_electron_affinity_eV": 1.07}, "fit": "4 cells of LiBr(110) on 3 of ZnPtF₆(01-12), with [001] along [01-1-1], in 78.9 Å² and 200 atoms; the film is strained by −1.0% and −4.8% in the plane and +1.9% along its normal", "values": {"valence_offset_eV": 1.84, "conduction_offset_eV": 3.71, "work_of_separation_J_per_m2": 0.7, "shortest_distance_across_A": 1.79, "interface_dipole_eV": -1.12, "alignment": "staggered (type II), with the lower conduction edge in ZnPtF₆ and the higher valence edge in LiBr"}, "standard_errors": {}, "definitions": {"valence_offset_eV": "The film's valence edge less the substrate's.", "conduction_offset_eV": "The film's conduction edge less the substrate's.", "work_of_separation_J_per_m2": "The energy to part the interface into two relaxed slabs, with the film still strained.", "shortest_distance_across_A": "The shortest distance between an atom of the substrate and one of the film.", "interface_dipole_eV": "How far joining raises the film's levels against the substrate's, from where a common vacuum level puts them."}, "search": ["the learned potential PET-MAD, with D3's dispersion, relaxed 32 placings, and has a work of separation of 0.78 J/m² for this one", "ZnPtF₆ ends, before relaxing and in one cell of its face, in F, F₂ at 1.2 Å, ZnPt at 1.8 Å, F₂ at 2.4 Å (the cut goes through a plane of F₂, and leaves it partly filled, with F)", "LiBr ends, before relaxing and in one cell of its face, in LiBr, LiBr at 1.9 Å"], "other_endings": [], "bonding": "shortest distance across 1.79 Å (Li–F, the film's atom first); contacts within 1.17 times their covalent radii and 0.7 Å of both atoms' shortest: Li–F 5.1 per nm² at 1.79–2.02 Å, Br–Zn 2.5 per nm² at 2.52–2.54 Å", "structure": {"cell_A": [[0.0, 5.385, 0.0], [-14.654, 0.0, 0.0], [0.0, 0.0, 50.4]], "symbols": "F F F Zn Pt F F F F F F Zn Pt F F F F F F Zn Pt F F F F F F Zn Pt F F F F F F Zn Pt F F F F F F Zn Pt F F F F F F Zn Pt F F F F F F Zn Pt F F F F F F Zn Pt F F F F F F Zn Pt F F F F F F Zn Pt F F F F F F Zn Pt F F F F F F Zn Pt F F F F F F Zn Pt F F F F F F Zn Pt F F F Li Br Li Br Li Br Li Br Li Br Li Br Li Br Li Br Li Br Li Br Li Br Li Br Li Br Li Br Li Br Li Br Li Br Li Br Li Br Li Br Li Br Li Br Li Br Li Br Li Br Li Br Li Br Li Br Li Br Li Br Li Br Li Br Li Br Li Br Li Br Li Br Li Br Li Br Li Br Li Br", "substrate_atoms": 120, "positions_from_the_learned_potential_A": [[-6.6, 4.91, 6.74], [-8.9, 0.3, 7.91], [-8.19, 3.0, 7.89], [-9.69, 1.94, 8.65], [-7.33, 4.66, 8.47], [-6.49, 0.95, 9.02], [-5.76, 3.64, 9.0], [-8.09, 4.38, 10.29], [-8.92, 1.69, 10.44], [-6.44, 2.42, 11.56], [-5.68, 5.15, 11.58], [-7.34, 4.13, 12.14], [-9.76, 1.43, 12.18], [-8.97, 3.12, 12.74], [-8.18, 0.46, 12.76], [-5.68, 1.19, 13.93], [-6.54, 3.89, 14.0], [-8.92, 4.62, 15.18], [-8.12, 1.96, 15.19], [-9.77, 0.95, 15.77], [-7.33, 3.65, 15.77], [-6.53, 5.33, 16.34], [-5.74, 2.68, 16.36], [-8.12, 3.4, 17.54], [-8.98, 0.72, 17.6], [-6.47, 1.45, 18.78], [-5.68, 4.18, 18.79], [-7.34, 3.17, 19.33], [-9.77, 0.47, 19.38], [-8.96, 2.15, 19.96], [-8.18, 4.89, 19.97], [-5.63, 0.24, 21.17], [-6.58, 2.92, 21.16], [-8.94, 3.57, 22.44], [-8.1, 0.95, 22.47], [-9.73, 5.34, 23.08], [-7.31, 2.67, 22.93], [-6.59, 4.39, 23.43], [-5.65, 1.81, 23.58], [-7.86, 2.4, 24.76], [-1.72, 4.91, 6.74], [-4.01, 0.3, 7.91], [-3.3, 3.0, 7.89], [-4.81, 1.94, 8.65], [-2.44, 4.66, 8.47], [-1.6, 0.95, 9.02], [-0.87, 3.64, 9.0], [-3.21, 4.38, 10.29], [-4.04, 1.69, 10.44], [-1.56, 2.42, 11.56], [-0.8, 5.15, 11.58], [-2.45, 4.13, 12.14], [-4.88, 1.43, 12.18], [-4.09, 3.12, 12.74], [-3.3, 0.46, 12.76], [-0.79, 1.19, 13.93], [-1.65, 3.89, 14.0], [-4.03, 4.62, 15.18], [-3.24, 1.96, 15.19], [-4.88, 0.95, 15.77], [-2.44, 3.65, 15.77], [-1.64, 5.33, 16.34], [-0.85, 2.68, 16.36], [-3.23, 3.4, 17.54], [-4.09, 0.72, 17.6], [-1.59, 1.45, 18.78], [-0.8, 4.18, 18.79], [-2.45, 3.17, 19.34], [-4.88, 0.48, 19.37], [-4.06, 2.14, 19.97], [-3.3, 4.88, 19.97], [-0.85, 0.22, 21.1], [-1.68, 2.86, 21.22], [-3.99, 3.65, 22.48], [-3.24, 0.93, 22.54], [-4.9, 5.36, 23.03], [-2.41, 2.64, 22.99], [-1.57, 4.32, 23.49], [-0.84, 1.64, 23.61], [-3.1, 2.44, 24.83], [-11.49, 4.91, 6.74], [-13.78, 0.3, 7.91], [-13.07, 3.0, 7.89], [-14.57, 1.94, 8.65], [-12.21, 4.66, 8.47], [-11.37, 0.95, 9.02], [-10.64, 3.64, 9.0], [-12.98, 4.38, 10.29], [-13.81, 1.69, 10.44], [-11.33, 2.42, 11.56], [-10.57, 5.15, 11.58], [-12.22, 4.13, 12.14], [-14.65, 1.43, 12.18], [-13.86, 3.12, 12.74], [-13.06, 0.46, 12.76], [-10.56, 1.19, 13.93], [-11.42, 3.89, 14.0], [-13.8, 4.62, 15.18], [-13.01, 1.96, 15.19], [-14.65, 0.95, 15.77], [-12.21, 3.65, 15.77], [-11.41, 5.33, 16.34], [-10.62, 2.68, 16.36], [-13.0, 3.4, 17.54], [-13.86, 0.72, 17.6], [-11.36, 1.45, 18.78], [-10.57, 4.18, 18.79], [-12.2, 3.17, 19.35], [-0.0, 0.48, 19.35], [-13.85, 2.15, 19.95], [-13.08, 4.88, 19.96], [-10.49, 0.22, 21.19], [-11.4, 2.88, 21.21], [-13.8, 3.65, 22.38], [-13.03, 0.95, 22.43], [-0.01, 5.36, 22.85], [-12.23, 2.65, 22.96], [-11.4, 4.31, 23.53], [-10.67, 1.68, 23.65], [-13.11, 2.44, 24.66], [-14.4, 5.14, 43.3], [-14.39, 2.44, 43.66], [-12.56, 2.45, 41.81], [-12.57, 5.14, 41.6], [-14.4, 5.15, 39.63], [-14.4, 2.45, 39.71], [-12.57, 2.45, 37.76], [-12.57, 5.14, 37.76], [-14.4, 5.14, 35.8], [-14.4, 2.45, 35.8], [-12.57, 2.45, 33.84], [-12.57, 5.14, 33.84], [-14.4, 5.14, 31.88], [-14.4, 2.45, 31.88], [-12.58, 2.46, 29.96], [-12.55, 5.14, 30.04], [-14.34, 5.16, 28.03], [-14.42, 2.46, 28.15], [-12.63, 2.54, 26.38], [-12.58, 5.17, 26.28], [-3.41, 5.14, 43.3], [-3.4, 2.44, 43.66], [-1.57, 2.45, 41.81], [-1.58, 5.14, 41.6], [-3.41, 5.15, 39.63], [-3.41, 2.45, 39.71], [-1.58, 2.45, 37.76], [-1.58, 5.14, 37.76], [-3.41, 5.14, 35.8], [-3.41, 2.45, 35.8], [-1.58, 2.45, 33.84], [-1.58, 5.14, 33.84], [-3.41, 5.14, 31.88], [-3.41, 2.45, 31.88], [-1.63, 2.45, 29.92], [-1.6, 5.14, 30.04], [-3.33, 5.14, 27.94], [-3.46, 2.44, 28.02], [-1.67, 2.39, 26.17], [-1.46, 5.15, 26.3], [-7.07, 5.14, 43.3], [-7.07, 2.44, 43.66], [-5.23, 2.45, 41.81], [-5.24, 5.14, 41.6], [-7.07, 5.15, 39.63], [-7.07, 2.45, 39.71], [-5.24, 2.45, 37.76], [-5.24, 5.14, 37.76], [-7.07, 5.14, 35.8], [-7.07, 2.45, 35.8], [-5.24, 2.45, 33.84], [-5.24, 5.14, 33.84], [-7.07, 5.14, 31.88], [-7.07, 2.45, 31.88], [-5.29, 2.44, 29.81], [-5.27, 5.13, 29.88], [-7.03, 5.13, 27.49], [-7.07, 2.43, 27.82], [-4.93, 2.37, 25.47], [-4.97, 5.09, 25.73], [-10.74, 5.14, 43.3], [-10.73, 2.44, 43.66], [-8.9, 2.45, 41.81], [-8.9, 5.14, 41.6], [-10.74, 5.15, 39.63], [-10.74, 2.45, 39.71], [-8.91, 2.45, 37.76], [-8.91, 5.14, 37.76], [-10.74, 5.14, 35.8], [-10.74, 2.45, 35.8], [-8.91, 2.45, 33.84], [-8.91, 5.14, 33.84], [-10.74, 5.14, 31.88], [-10.74, 2.45, 31.88], [-8.8, 2.45, 29.84], [-8.88, 5.14, 29.87], [-10.75, 5.16, 27.91], [-10.7, 2.45, 28.05], [-9.06, 2.46, 26.08], [-9.06, 5.12, 25.66]], "relaxed_positions_A": [[-6.6, 4.91, 6.74], [-8.9, 0.3, 7.91], [-8.19, 3.0, 7.89], [-9.69, 1.94, 8.65], [-7.33, 4.66, 8.47], [-6.49, 0.95, 9.02], [-5.76, 3.64, 9.0], [-8.09, 4.38, 10.29], [-8.92, 1.69, 10.44], [-6.44, 2.42, 11.56], [-5.68, 5.15, 11.58], [-7.34, 4.13, 12.14], [-9.76, 1.43, 12.18], [-8.97, 3.12, 12.74], [-8.18, 0.46, 12.76], [-5.68, 1.19, 13.93], [-6.54, 3.89, 14.0], [-8.92, 4.62, 15.18], [-8.12, 1.96, 15.19], [-9.77, 0.95, 15.77], [-7.33, 3.65, 15.77], [-6.53, 5.33, 16.34], [-5.74, 2.68, 16.36], [-8.12, 3.4, 17.54], [-8.98, 0.72, 17.6], [-6.47, 1.45, 18.78], [-5.68, 4.18, 18.79], [-7.35, 3.17, 19.33], [-9.77, 0.47, 19.38], [-8.97, 2.15, 19.94], [-8.18, 4.9, 19.95], [-5.61, 0.24, 21.17], [-6.56, 2.93, 21.12], [-8.98, 3.62, 22.34], [-8.14, 0.98, 22.39], [-9.71, 5.36, 23.15], [-7.36, 2.7, 22.87], [-6.65, 4.43, 23.34], [-5.71, 1.85, 23.53], [-7.99, 2.44, 24.65], [-1.72, 4.91, 6.74], [-4.01, 0.3, 7.91], [-3.3, 3.0, 7.89], [-4.81, 1.94, 8.65], [-2.44, 4.66, 8.47], [-1.6, 0.95, 9.02], [-0.87, 3.64, 9.0], [-3.21, 4.38, 10.29], [-4.04, 1.69, 10.44], [-1.56, 2.42, 11.56], [-0.8, 5.15, 11.58], [-2.45, 4.13, 12.14], [-4.88, 1.43, 12.18], [-4.09, 3.12, 12.74], [-3.3, 0.46, 12.76], [-0.79, 1.19, 13.93], [-1.65, 3.89, 14.0], [-4.03, 4.62, 15.18], [-3.24, 1.96, 15.19], [-4.88, 0.95, 15.77], [-2.44, 3.65, 15.77], [-1.64, 5.33, 16.34], [-0.85, 2.68, 16.36], [-3.23, 3.4, 17.54], [-4.09, 0.72, 17.6], [-1.59, 1.45, 18.78], [-0.8, 4.18, 18.79], [-2.46, 3.17, 19.35], [-4.89, 0.47, 19.38], [-4.08, 2.14, 19.95], [-3.31, 4.89, 19.96], [-0.82, 0.23, 21.1], [-1.71, 2.87, 21.2], [-4.03, 3.68, 22.46], [-3.29, 0.97, 22.52], [-4.92, 5.38, 23.13], [-2.46, 2.67, 22.97], [-1.61, 4.35, 23.43], [-0.87, 1.68, 23.56], [-3.12, 2.48, 24.8], [-11.49, 4.91, 6.74], [-13.78, 0.3, 7.91], [-13.07, 3.0, 7.89], [-14.57, 1.94, 8.65], [-12.21, 4.66, 8.47], [-11.37, 0.95, 9.02], [-10.64, 3.64, 9.0], [-12.98, 4.38, 10.29], [-13.81, 1.69, 10.44], [-11.33, 2.42, 11.56], [-10.57, 5.15, 11.58], [-12.22, 4.13, 12.14], [-14.65, 1.43, 12.18], [-13.86, 3.12, 12.74], [-13.06, 0.46, 12.76], [-10.56, 1.19, 13.93], [-11.42, 3.89, 14.0], [-13.8, 4.62, 15.18], [-13.01, 1.96, 15.19], [-14.65, 0.95, 15.77], [-12.21, 3.65, 15.77], [-11.41, 5.33, 16.34], [-10.62, 2.68, 16.36], [-13.0, 3.4, 17.54], [-13.86, 0.72, 17.6], [-11.36, 1.45, 18.78], [-10.57, 4.18, 18.79], [-12.2, 3.17, 19.36], [-0.01, 0.48, 19.35], [-13.86, 2.15, 19.93], [-13.08, 4.89, 19.94], [-10.49, 0.22, 21.17], [-11.42, 2.89, 21.17], [-13.83, 3.68, 22.34], [-13.06, 0.98, 22.41], [-0.02, 5.38, 22.91], [-12.26, 2.68, 22.92], [-11.44, 4.35, 23.43], [-10.7, 1.71, 23.58], [-13.14, 2.49, 24.61], [-14.4, 5.17, 43.31], [-14.4, 2.47, 43.67], [-12.56, 2.48, 41.82], [-12.57, 5.17, 41.61], [-14.4, 5.17, 39.63], [-14.4, 2.48, 39.72], [-12.57, 2.47, 37.77], [-12.57, 5.17, 37.77], [-14.4, 5.17, 35.81], [-14.4, 2.47, 35.81], [-12.57, 2.47, 33.84], [-12.57, 5.17, 33.84], [-14.4, 5.17, 31.88], [-14.4, 2.47, 31.88], [-12.59, 2.48, 29.99], [-12.55, 5.18, 30.0], [-14.36, 5.19, 27.98], [-14.44, 2.5, 28.12], [-12.65, 2.54, 26.36], [-12.61, 5.21, 26.17], [-3.41, 5.17, 43.31], [-3.4, 2.47, 43.67], [-1.57, 2.48, 41.82], [-1.58, 5.17, 41.61], [-3.41, 5.17, 39.63], [-3.41, 2.48, 39.72], [-1.58, 2.47, 37.77], [-1.58, 5.17, 37.77], [-3.41, 5.17, 35.81], [-3.41, 2.47, 35.81], [-1.58, 2.47, 33.84], [-1.58, 5.17, 33.84], [-3.41, 5.17, 31.88], [-3.41, 2.47, 31.88], [-1.6, 2.48, 29.97], [-1.6, 5.17, 30.01], [-3.27, 5.17, 27.98], [-3.47, 2.48, 28.0], [-1.66, 2.44, 26.2], [-1.48, 5.19, 26.22], [-7.07, 5.17, 43.31], [-7.07, 2.47, 43.67], [-5.23, 2.48, 41.82], [-5.24, 5.17, 41.61], [-7.07, 5.17, 39.63], [-7.07, 2.48, 39.72], [-5.24, 2.47, 37.77], [-5.24, 5.17, 37.77], [-7.08, 5.17, 35.81], [-7.08, 2.47, 35.81], [-5.24, 2.47, 33.84], [-5.24, 5.17, 33.84], [-7.08, 5.17, 31.88], [-7.08, 2.47, 31.88], [-5.27, 2.47, 29.9], [-5.27, 5.17, 29.84], [-7.04, 5.17, 27.8], [-7.04, 2.47, 27.77], [-4.92, 2.41, 25.65], [-5.0, 5.12, 25.65], [-10.74, 5.17, 43.31], [-10.73, 2.47, 43.67], [-8.9, 2.48, 41.82], [-8.9, 5.17, 41.61], [-10.74, 5.17, 39.63], [-10.74, 2.48, 39.72], [-8.91, 2.47, 37.77], [-8.91, 5.17, 37.77], [-10.74, 5.17, 35.81], [-10.74, 2.47, 35.81], [-8.91, 2.47, 33.84], [-8.91, 5.17, 33.84], [-10.74, 5.17, 31.88], [-10.74, 2.47, 31.88], [-8.86, 2.48, 29.91], [-8.87, 5.17, 29.81], [-10.85, 5.19, 27.93], [-10.7, 2.49, 28.0], [-9.03, 2.48, 26.11], [-9.06, 5.16, 25.58]], "largest_force_eV_per_A": 0.054}, "notes_on_the_results": {"warnings": ["ZnPtF₆'s bare levels, and so the dipole, are those of its partly filled plane, and may be far from a real surface's. So may the line-up, where the crystals hardly bond."]}, "run_times": ["structure search with the learned potential PET-MAD and D3 (200 atoms): 988 s on 16 vCPUs (AMD EPYC).", "r²SCAN+rVV10 potentials and edges of a bulk crystal in our DFT code, 2 runs (2 to 8 atoms): 5 to 7 s each on 16 vCPUs (AMD EPYC).", "HSE06 band edges of a bulk crystal in our DFT code, 2 runs (2 to 8 atoms): 5 to 16 s each on 16 vCPUs (AMD EPYC, Intel Xeon).", "r²SCAN+rVV10 relaxation of a slab in our DFT code, 3 runs (80 to 200 atoms): 30 to 1,137 s each on 16 vCPUs (AMD EPYC, Intel Xeon).", "r²SCAN+rVV10 single point of a slab in our DFT code, 3 runs (80 to 200 atoms): 18 to 187 s each on 16 vCPUs (AMD EPYC, Intel Xeon)."]}